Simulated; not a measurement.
{"series": "Diffusion of S in place of Ti, with one Ti vacancy, along grain boundaries of TiSi2 (C54)", "what_changes": "the boundary", "about": "These values are gathered from the members' own records, and the series may have further members that aren't given here. A pair of members is compared in the methods that have both. The methods disagree on it if two put it in opposite orders, each by more than any stated margin, and it's otherwise too close to tell if one is within that margin. Signs are counted likewise. A percentage is null where the mean size is within the margin. Agreement between methods doesn't show that they're right.", "quantities": [{"quantity": "migration barrier in the easiest direction, in eV"}, {"quantity": "segregation energy of the lowest state, in eV (negative where it's bound)", "methods_and_checks": ["r²SCAN forms and saddles in the DFT code, from a learned potential's search, with the other methods as single points on those structures, scaled to their own lattices. They're at 0 K, with one defect in a small periodic cell. Each migration barrier counts from the lowest state in its own cell, so a boundary that binds the mover can have a higher one than the crystal and still carry more. A migration barrier leaves out the cost of forming the defect. Antisites weren't sought beside a guest, while one of the host's own defects stands for any small group that was found with that atom less or more. Too few measurements could be compared to pass or fail our migration barriers in conducting compounds. The mean error of r²SCAN was 1.56 eV for 3 loosely measured activation energies of guests in films of TiN (205% of their size, with all of ours too high). Such measurements disagree widely, and a film may have open gaps between its grains. The perfect crystal's energy, from which a segregation energy counts, is corrected to a cell of 384 sites, by r²SCAN's change there, in every method. "], "members": [{"member": "(011) twin boundary", "note": "In the perfect crystal its lowest form is S on Si, Si on Ti and an empty site of Ti. For S in place of Ti, with one Ti vacancy, at the boundary: its route along [01-1] passes a form with an atom on another element's site, and such routes weren't sought systematically. For S in place of Ti, with one Ti vacancy, in the perfect crystal: its lowest form has an atom on another element's site, and might come apart. Such forms weren't sought systematically, so other cells may have one that was missed. In r²SCAN, at the relaxations' settings, it lies 0.23 eV under the lowest relaxed form with none, from which its barriers would be that much lower. The relaxed hops of its routes don't pass that form, so its barriers assume equilibrium between the forms, and leaving it may take more. For S in place of Ti, with one Ti vacancy, in the perfect crystal: its route in any direction passes a form with an atom on another element's site, and such routes weren't sought systematically.", "r²SCAN": -0.94, "PBEsol": -0.5, "RPBE": -0.78}, {"member": "(101) twin boundary", "note": "In the perfect crystal its lowest form is S on Si, Si on Ti and an empty site of Ti. For S in place of Ti, with one Ti vacancy, at the boundary: its route along [-101] passes a form with an atom on another element's site, and such routes weren't sought systematically. For S in place of Ti, with one Ti vacancy, in the perfect crystal: its lowest form has an atom on another element's site, and might come apart. Such forms weren't sought systematically, so other cells may have one that was missed. In r²SCAN, at the relaxations' settings, it lies 0.23 eV under the lowest relaxed form with none, from which its barriers would be that much lower. The relaxed hops of its routes don't pass that form, so its barriers assume equilibrium between the forms, and leaving it may take more. For S in place of Ti, with one Ti vacancy, in the perfect crystal: its route in any direction passes a form with an atom on another element's site, and such routes weren't sought systematically. At the boundary a lone Ti vacancy's lowest route passes through antisites in r²SCAN. Those weren't sought systematically beside the guest, so the guest's barrier may be too high, and its values don't compare with that vacancy's.", "r²SCAN": -0.56, "PBEsol": -0.41, "RPBE": -0.55}, {"member": "(131) twin boundary", "note": "At the boundary its lowest form is S on Si, Si on Ti and an empty site of Ti, which in r²SCAN is 0.68 eV under the lowest listed one with no antisite. In the perfect crystal its lowest form is S on Si, Si on Ti and an empty site of Ti. For S in place of Ti, with one Ti vacancy, at the boundary: in this narrow cell it can travel through its periodic image, by a closed row of displaced atoms or by leaving a part of itself behind, which is no lone defect's route. Such forms, and the hops whose proposed paths do so, were set aside. For S in place of Ti, with one Ti vacancy, at the boundary: its lowest form has an atom on another element's site, and might come apart. Such forms weren't sought systematically, so other cells may have one that was missed. In r²SCAN, at the relaxations' settings, it lies 0.38 eV under the lowest relaxed form with none, from which its barriers would be that much lower. The relaxed hops of its routes don't pass that form, so its barriers assume equilibrium between the forms, and leaving it may take more. For S in place of Ti, with one Ti vacancy, at the boundary: its route along [10-1] passes a form with an atom on another element's site, and such routes weren't sought systematically. For S in place of Ti, with one Ti vacancy, in the perfect crystal: its lowest form has an atom on another element's site, and might come apart. Such forms weren't sought systematically, so other cells may have one that was missed. In r²SCAN, at the relaxations' settings, it lies 0.23 eV under the lowest relaxed form with none, from which its barriers would be that much lower. The relaxed hops of its routes don't pass that form, so its barriers assume equilibrium between the forms, and leaving it may take more. For S in place of Ti, with one Ti vacancy, in the perfect crystal: its route in any direction passes a form with an atom on another element's site, and such routes weren't sought systematically. At the boundary a lone Ti vacancy's lowest route passes through antisites in r²SCAN. Those weren't sought systematically beside the guest, so the guest's barrier may be too high, and its values don't compare with that vacancy's.", "r²SCAN": -1.92, "PBEsol": -1.81, "RPBE": -1.75}, {"member": "(113) twin boundary", "note": "At the boundary its lowest form is S on Si and an empty site of Si, which in r²SCAN is 0.05 eV under the lowest listed one with no antisite. In the perfect crystal its lowest form is S on Si, Si on Ti and an empty site of Ti. For S in place of Ti, with one Ti vacancy, at the boundary: in this narrow cell it can travel through its periodic image, by a closed row of displaced atoms or by leaving a part of itself behind, which is no lone defect's route. Such forms, and the hops whose proposed paths do so, were set aside. For S in place of Ti, with one Ti vacancy, at the boundary: its lowest form has an atom on another element's site, and might come apart. Such forms weren't sought systematically, so other cells may have one that was missed. The relaxed hops of its routes don't pass that form, so its barriers assume equilibrium between the forms, and leaving it may take more. For S in place of Ti, with one Ti vacancy, at the boundary: its route along [1-10] passes a form with an atom on another element's site, and such routes weren't sought systematically. For S in place of Ti, with one Ti vacancy, in the perfect crystal: its lowest form has an atom on another element's site, and might come apart. Such forms weren't sought systematically, so other cells may have one that was missed. In r²SCAN, at the relaxations' settings, it lies 0.23 eV under the lowest relaxed form with none, from which its barriers would be that much lower. The relaxed hops of its routes don't pass that form, so its barriers assume equilibrium between the forms, and leaving it may take more. For S in place of Ti, with one Ti vacancy, in the perfect crystal: its route in any direction passes a form with an atom on another element's site, and such routes weren't sought systematically. At the boundary a lone Ti vacancy's lowest route passes through antisites in r²SCAN. Those weren't sought systematically beside the guest, so the guest's barrier may be too high, and its values don't compare with that vacancy's.", "r²SCAN": -3.68, "PBEsol": -3.47, "RPBE": -3.28}], "agreement": {"margin": 0.05, "all methods": {"on_each_member's_sign": {"agree": 4, "disagree": 0}, "on_each_pair's_order": {"agree": 6, "disagree": 0}}, "PBEsol against r²SCAN": {"on_each_member's_sign": {"agree": 4, "disagree": 0}, "on_each_pair's_order": {"agree": 6, "disagree": 0}, "mean_difference": 0.227, "mean_absolute_difference_as_percent_of_the_mean_size": 12.8, "mean_absolute_difference_in_changes_between_members_as_percent_of_their_mean_size": 10.2}, "RPBE against r²SCAN": {"on_each_member's_sign": {"agree": 4, "disagree": 0}, "on_each_pair's_order": {"agree": 6, "disagree": 0}, "mean_difference": 0.185, "mean_absolute_difference_as_percent_of_the_mean_size": 10.4, "mean_absolute_difference_in_changes_between_members_as_percent_of_their_mean_size": 11.4}}}, {"quantity": "migration barrier in the easiest direction less the perfect crystal's, in eV"}, {"quantity": "activation energy of that mover's dilute flux in the easiest direction less the perfect crystal's, in eV (with the segregation energy counted)"}]}